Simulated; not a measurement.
{"material": "R3m MoS₂(0001) on P6₃mc CdBr₂(0001) [4H polytype]", "family": "junctions of semiconductors and insulators", "design": {"substrate": "CdBr2", "film": "MoS2 R3m", "fit": 1}, "method": "One abrupt interface between two stoichiometric slabs in vacuum, at 0 K, with the film strained to the substrate. Indices are on the axes of each space group's standard setting. Each crystal was relaxed beforehand in r²SCAN+rVV10 in VASP. The learned potential PET-MAD ranked its faces and endings, and with D3 chose the arrangement, and but for magnetic metals and some other magnets set the film's thinning and inner displacements and each slab's far face, which DFT holds as they are. r²SCAN+rVV10 in our DFT code (PAW, 480 eV, dipole correction) relaxed up to 6 Å on each side of the interface, and the same atoms of each slab alone, for up to three pairs of endings. The values are those of the pair with the highest work of separation less the cost of its two cuts, which is the potential's less what the bare slabs gain in DFT. Band edges are those of the unstrained bulk crystals in HSE06, plus any spin–orbit shift from r²SCAN in VASP, lined up by the atoms' potentials in each slab's middle, and followed to the interface along any field there.", "check_against_measurements": {"summary": "The valence offsets were compared with published measurements on 103 pairs, whatever face was measured, and the conduction offsets on 40, many of them derived from measured gaps. They were 0.91 and 0.93 eV off (root mean square). Half of the valence offsets were within 0.38 eV, but 19 missed by over 1 eV, and the worst by 3.9 eV. Sorted afterwards, those with a face that is said to be made neutral by a partly filled plane, or with a warning of a field, did no better than predicting no change, and those with a gap of over 6 eV were about 1.2 eV off. The work and the dipole are unchecked. About a fifth of the library was added after this comparison: most of its magnets, ordered alloys and semimetals, every crystal of over 24 atoms, and those with Pr, Nd or a noble gas.", "properties": {"valence offset": {"bar": "missed, with a mean error in a change of 0.92 eV, against a bar of 0.35 and 1.76 for predicting no change", "least_change_taken_as_resolved": "0.95 eV"}, "conduction offset": {"bar": "missed, with a mean error in a change of 0.70 eV, against a bar of 0.35 and 1.42 for predicting no change", "least_change_taken_as_resolved": "0.95 eV"}}}, "known_limit": "Our DFT code often warns that a k-mesh, which is shifted off Γ, lacks the crystal's symmetry. For 107 bulk crystals with that warning, the HSE06 gaps were within 0.1 eV of VASP's. Its effect on the slabs is untested.", "warnings": ["Nothing tests how far the two crystals would react in time, or whether this interface could be grown. Other faces, endings or oxygen contents can give very different values."], "substrate": {"formula": "CdBr2", "space_group": "P6_3mc", "lattice_lengths_A": [3.99, 3.99, 12.612], "face": "(0001)", "cells_in_the_ending": 1, "outer_planes_before_relaxing": "Br, Cd at 1.6 Å", "on_the_relaxed_bare_face": "each element's outermost atom lies at a depth of 0.0 Å for Br and 1.6 Å for Cd", "hse06_gap_eV": 3.89, "r2scan_rvv10_gap_without_spin_orbit_coupling_eV": 3.42, "spin_orbit_coupling_included": true, "bare_ionisation_energy_eV": 7.82, "bare_electron_affinity_eV": 3.94}, "film": {"formula": "MoS2", "space_group": "R3m", "lattice_lengths_A": [3.178, 3.178, 18.608], "face": "(0001)", "cells_in_the_ending": 1, "outer_planes_before_relaxing": "S, Mo at 1.6 Å", "on_the_relaxed_bare_face": "each element's outermost atom lies at a depth of 0.0 Å for S and 1.6 Å for Mo", "note": "The lattice lengths are the unstrained crystal's, and the bare levels the strained film's.", "hse06_gap_eV": 1.41, "r2scan_rvv10_gap_without_spin_orbit_coupling_eV": 1.02, "spin_orbit_coupling_included": true, "bare_ionisation_energy_eV": 5.53, "bare_electron_affinity_eV": 4.11}, "fit": "12 cells of MoS₂(0001) on 7 of CdBr₂(0001), with [10-10] along [5-4-10], in 96.5 Å² and 228 atoms; the film is strained by −4.1% and −4.1% in the plane and +2.3% along its normal", "values": {"valence_offset_eV": 2.37, "conduction_offset_eV": -0.11, "work_of_separation_J_per_m2": 0.25, "shortest_distance_across_A": 3.48, "interface_dipole_eV": 0.07, "alignment": "between types I and II, as the two conduction edges are nearly level"}, "standard_errors": {}, "definitions": {"valence_offset_eV": "The film's valence edge less the substrate's.", "conduction_offset_eV": "The film's conduction edge less the substrate's.", "work_of_separation_J_per_m2": "The energy to part the interface into two relaxed slabs, with the film still strained.", "shortest_distance_across_A": "The shortest distance between an atom of the substrate and one of the film.", "interface_dipole_eV": "How far joining raises the film's levels against the substrate's, from where a common vacuum level puts them."}, "search": ["the learned potential PET-MAD, with D3's dispersion, relaxed 32 placings, and has a work of separation of 0.29 J/m² for this one", "CdBr₂ ends, before relaxing and in one cell of its face, in Br, Cd at 1.6 Å", "MoS₂ ends, before relaxing and in one cell of its face, in S, Mo at 1.6 Å", "this CdBr₂ is the 4H polytype, with four planes of anions to a repeat"], "other_endings": [], "bonding": "shortest distance across 3.48 Å (S–Br, the film's atom first); contacts within 1.17 times their covalent radii and 0.7 Å of both atoms' shortest: none", "structure": {"cell_A": [[-1.995, 10.366, 0.0], [-7.98, -6.911, 0.0], [0.0, 0.0, 60.48]], "symbols": "Br Cd Br Br Cd Br Br Cd Br Br Cd Br Br Cd Br Br Cd Br Br Cd Br Br Cd Br Br Cd Br Br Cd Br Br Cd Br Br Cd Br Br Cd Br Br Cd Br Br Cd Br Br Cd Br Br Cd Br Br Cd Br Br Cd Br Br Cd Br Br Cd Br Br Cd Br Br Cd Br Br Cd Br Br Cd Br Br Cd Br Br Cd Br Br Cd Br S Mo S S Mo S S Mo S S Mo S S Mo S S Mo S S Mo S S Mo S S Mo S S Mo S S Mo S S Mo S S Mo S S Mo S S Mo S S Mo S S Mo S S Mo S S Mo S S Mo S S Mo S S Mo S S Mo S S Mo S S Mo S S Mo S S Mo S S Mo S S Mo S S Mo S S Mo S S Mo S S Mo S S Mo S S Mo S S Mo S S Mo S S Mo S S Mo S S Mo S S Mo S S Mo S S Mo S S Mo S S Mo S S Mo S S Mo S S Mo S", "substrate_atoms": 84, "positions_from_the_learned_potential_A": [[-5.98, -1.16, 6.57], [-3.99, -2.31, 8.13], [-5.98, -3.46, 9.69], [-3.99, -2.3, 12.83], [-5.98, -1.15, 14.4], [-5.98, -3.46, 15.97], [-5.98, -1.15, 19.14], [-3.99, -2.3, 20.71], [-5.98, -3.46, 22.28], [-4.0, -2.31, 25.42], [-5.99, -1.15, 26.96], [-6.0, -3.46, 28.54], [-7.98, 2.3, 6.57], [-5.98, 1.15, 8.13], [-7.98, -0.0, 9.69], [-5.98, 1.15, 12.83], [-7.98, 2.3, 14.4], [-7.98, 0.0, 15.97], [-7.98, 2.3, 19.14], [-5.98, 1.15, 20.71], [-7.98, 0.0, 22.28], [-5.99, 1.15, 25.41], [-7.97, 2.29, 26.95], [-7.97, -0.02, 28.53], [-3.99, 2.3, 6.57], [-1.99, 1.15, 8.13], [-3.99, -0.0, 9.69], [-2.0, 1.15, 12.83], [-3.99, 2.3, 14.4], [-3.99, 0.0, 15.97], [-3.99, 2.3, 19.14], [-2.0, 1.15, 20.71], [-3.99, 0.0, 22.28], [-1.99, 1.15, 25.42], [-3.99, 2.31, 26.96], [-3.99, 0.01, 28.52], [-5.98, 5.75, 6.57], [-3.99, 4.6, 8.13], [-5.98, 3.45, 9.69], [-3.99, 4.61, 12.83], [-5.98, 5.76, 14.4], [-5.98, 3.46, 15.97], [-5.98, 5.76, 19.14], [-3.99, 4.61, 20.71], [-5.98, 3.46, 22.28], [-4.0, 4.6, 25.42], [-6.0, 5.75, 26.96], [-5.99, 3.45, 28.54], [-7.98, -4.61, 6.57], [-7.98, 4.6, 8.13], [-2.0, 10.36, 9.69], [-7.98, 4.61, 12.83], [-7.98, -4.61, 14.4], [0.0, 0.0, 15.97], [-7.98, -4.61, 19.14], [-7.98, 4.61, 20.71], [0.0, 0.0, 22.28], [-7.98, 4.61, 25.42], [-7.98, -4.61, 26.96], [-9.96, 3.44, 28.52], [-1.99, 5.75, 6.57], [-7.98, -2.31, 8.13], [-2.0, 3.45, 9.69], [-7.98, -2.3, 12.83], [-2.0, 5.76, 14.4], [-2.0, 3.46, 15.97], [-2.0, 5.76, 19.14], [-7.98, -2.3, 20.71], [-2.0, 3.46, 22.28], [-7.98, -2.31, 25.42], [-2.0, 5.75, 26.96], [-1.99, 3.45, 28.54], [-1.99, -1.16, 6.57], [-1.99, 8.06, 8.13], [-3.99, 6.91, 9.69], [-2.0, 8.06, 12.83], [-2.0, -1.15, 14.4], [-3.99, 6.91, 15.97], [-2.0, -1.15, 19.14], [-2.0, 8.06, 20.71], [-3.99, 6.91, 22.28], [-2.0, 8.05, 25.42], [-2.0, -1.15, 26.96], [-4.0, 6.89, 28.52], [-7.73, 3.89, 53.91], [-7.39, 2.16, 52.32], [-7.73, 3.89, 50.72], [-7.39, -5.91, 47.68], [-9.05, 2.72, 46.09], [-7.39, -5.91, 44.49], [-9.05, 2.72, 41.34], [-7.72, 3.88, 39.74], [-9.05, 2.73, 38.15], [-7.72, 3.88, 35.11], [-7.39, 2.15, 33.51], [-7.72, 3.88, 31.91], [-3.74, 7.34, 53.91], [-3.4, 5.62, 52.32], [-3.74, 7.34, 50.72], [-3.4, -2.46, 47.68], [-5.06, 6.18, 46.09], [-3.4, -2.46, 44.49], [-5.06, 6.18, 41.34], [-3.73, 7.33, 39.74], [-5.06, 6.18, 38.15], [-3.73, 7.33, 35.13], [-3.39, 5.61, 33.52], [-3.72, 7.34, 31.94], [-4.74, 4.46, 53.91], [-4.4, 2.74, 52.32], [-4.74, 4.46, 50.72], [-6.39, 5.03, 47.68], [-6.06, 3.3, 46.09], [-6.39, 5.03, 44.49], [-6.06, 3.3, 41.34], [-4.73, 4.45, 39.74], [-6.06, 3.3, 38.15], [-4.73, 4.45, 35.11], [-4.4, 2.73, 33.51], [-4.72, 4.46, 31.91], [-5.73, 1.58, 53.91], [-5.4, -0.14, 52.32], [-5.73, 1.58, 50.72], [-7.39, 2.15, 47.68], [-7.06, 0.42, 46.09], [-7.39, 2.15, 44.49], [-7.06, 0.42, 41.34], [-5.73, 1.57, 39.74], [-7.06, 0.42, 38.15], [-5.72, 1.58, 35.11], [-5.39, -0.15, 33.51], [-5.72, 1.57, 31.91], [-8.73, 1.01, 53.91], [-8.39, -0.72, 52.32], [-8.73, 1.01, 50.72], [-2.4, 8.48, 47.68], [-2.07, 6.76, 46.09], [-2.4, 8.48, 44.49], [-2.07, 6.76, 41.34], [-8.72, 1.0, 39.74], [-2.07, 6.76, 38.15], [-8.71, 1.0, 35.11], [-8.38, -0.73, 33.51], [-8.73, 1.01, 31.92], [-1.74, 5.04, 53.91], [-1.41, 3.31, 52.32], [-1.74, 5.04, 50.72], [-3.4, 5.6, 47.68], [-3.07, 3.88, 46.09], [-3.4, 5.6, 44.49], [-3.07, 3.88, 41.34], [-1.74, 5.03, 39.74], [-3.07, 3.88, 38.15], [-1.73, 5.03, 35.11], [-1.4, 3.3, 33.5], [-1.73, 5.04, 31.91], [-2.74, 2.16, 53.91], [-2.41, 0.43, 52.32], [-2.74, 2.16, 50.72], [-4.4, 2.72, 47.68], [-4.06, 1.0, 46.09], [-4.4, 2.73, 44.49], [-4.06, 1.0, 41.34], [-2.73, 2.15, 39.74], [-4.06, 1.0, 38.15], [-2.73, 2.16, 35.11], [-2.4, 0.42, 33.53], [-2.73, 2.14, 31.91], [-6.73, -1.3, 53.91], [-6.4, -3.02, 52.32], [-6.73, -1.3, 50.72], [-8.39, -0.73, 47.68], [-8.05, -2.46, 46.09], [-8.39, -0.73, 44.49], [-8.05, -2.46, 41.34], [-6.72, -1.31, 39.74], [-8.05, -2.46, 38.15], [-6.72, -1.31, 35.1], [-6.39, -3.03, 33.51], [-6.72, -1.3, 31.91], [-7.73, -4.18, 53.91], [-7.39, -5.9, 52.32], [-7.73, -4.18, 50.72], [-1.4, 3.3, 47.68], [-1.07, 1.57, 46.09], [-1.4, 3.3, 44.49], [-1.07, 1.57, 41.34], [-7.72, -4.19, 39.74], [-1.07, 1.57, 38.15], [-7.72, -4.18, 35.1], [-7.39, -5.91, 33.51], [-7.72, -4.19, 31.9], [-0.75, -0.14, 53.91], [-2.41, 8.49, 52.32], [-0.75, -0.14, 50.72], [-2.4, 0.42, 47.68], [-2.07, -1.31, 46.09], [-2.4, 0.42, 44.49], [-2.07, -1.31, 41.34], [-0.74, -0.15, 39.74], [-2.07, -1.31, 38.15], [-0.73, -0.14, 35.12], [-2.4, 8.49, 33.53], [-0.75, -0.15, 31.93], [-3.74, -0.72, 53.91], [-3.4, -2.45, 52.32], [-3.74, -0.72, 50.72], [-5.39, -0.16, 47.68], [-5.06, -1.88, 46.09], [-5.39, -0.15, 44.49], [-5.06, -1.88, 41.34], [-3.73, -0.73, 39.74], [-5.06, -1.88, 38.15], [-3.73, -0.73, 35.12], [-3.4, -2.46, 33.53], [-3.72, -0.74, 31.93], [-4.74, -3.6, 53.91], [-6.4, 5.04, 52.32], [-4.74, -3.6, 50.72], [-6.39, -3.03, 47.68], [-6.06, -4.76, 46.09], [-6.39, -3.03, 44.49], [-6.06, -4.76, 41.34], [-4.73, -3.61, 39.74], [-6.06, -4.76, 38.15], [-4.73, -3.61, 35.11], [-6.39, 5.03, 33.51], [-4.71, -3.6, 31.92]], "relaxed_positions_A": [[-5.98, -1.16, 6.57], [-3.99, -2.31, 8.13], [-5.98, -3.46, 9.69], [-3.99, -2.3, 12.83], [-5.98, -1.15, 14.4], [-5.98, -3.46, 15.97], [-5.98, -1.15, 19.14], [-3.99, -2.3, 20.71], [-5.98, -3.46, 22.28], [-4.0, -2.3, 25.4], [-5.99, -1.16, 26.96], [-6.0, -3.46, 28.53], [-7.98, 2.3, 6.57], [-5.98, 1.15, 8.13], [-7.98, -0.0, 9.69], [-5.98, 1.15, 12.83], [-7.98, 2.3, 14.4], [-7.98, 0.0, 15.97], [-7.98, 2.3, 19.14], [-5.98, 1.15, 20.71], [-7.98, 0.0, 22.28], [-5.99, 1.15, 25.4], [-7.97, 2.29, 26.96], [-7.98, -0.02, 28.53], [-3.99, 2.3, 6.57], [-1.99, 1.15, 8.13], [-3.99, -0.0, 9.69], [-2.0, 1.15, 12.83], [-3.99, 2.3, 14.4], [-3.99, 0.0, 15.97], [-3.99, 2.3, 19.14], [-2.0, 1.15, 20.71], [-3.99, 0.0, 22.28], [-1.99, 1.15, 25.4], [-3.99, 2.31, 26.97], [-3.99, 0.01, 28.51], [-5.98, 5.75, 6.57], [-3.99, 4.6, 8.13], [-5.98, 3.45, 9.69], [-3.99, 4.61, 12.83], [-5.98, 5.76, 14.4], [-5.98, 3.46, 15.97], [-5.98, 5.76, 19.14], [-3.99, 4.61, 20.71], [-5.98, 3.46, 22.28], [-3.99, 4.6, 25.4], [-6.0, 5.75, 26.96], [-5.99, 3.45, 28.54], [-7.98, -4.61, 6.57], [-7.98, 4.6, 8.13], [-2.0, 10.36, 9.69], [-7.98, 4.61, 12.83], [-7.98, -4.61, 14.4], [0.0, 0.0, 15.97], [-7.98, -4.61, 19.14], [-7.98, 4.61, 20.71], [0.0, 0.0, 22.28], [-7.98, 4.61, 25.4], [-7.98, -4.61, 26.96], [-9.96, 3.45, 28.51], [-1.99, 5.75, 6.57], [-7.98, -2.31, 8.13], [-2.0, 3.45, 9.69], [-7.98, -2.3, 12.83], [-2.0, 5.76, 14.4], [-2.0, 3.46, 15.97], [-2.0, 5.76, 19.14], [-7.98, -2.3, 20.71], [-2.0, 3.46, 22.28], [-7.98, -2.31, 25.4], [-1.99, 5.75, 26.96], [-1.99, 3.45, 28.53], [-1.99, -1.16, 6.57], [-1.99, 8.06, 8.13], [-3.99, 6.91, 9.69], [-2.0, 8.06, 12.83], [-2.0, -1.15, 14.4], [-3.99, 6.91, 15.97], [-2.0, -1.15, 19.14], [-2.0, 8.06, 20.71], [-3.99, 6.91, 22.28], [-1.99, 8.05, 25.41], [-1.99, -1.15, 26.96], [-4.0, 6.9, 28.51], [-7.72, 3.89, 54.06], [-7.39, 2.17, 52.46], [-7.72, 3.89, 50.87], [-7.38, -5.91, 47.83], [-9.05, 2.73, 46.24], [-7.38, -5.91, 44.64], [-9.05, 2.73, 41.49], [-7.72, 3.88, 39.89], [-9.05, 2.73, 38.3], [-7.72, 3.88, 35.11], [-7.39, 2.15, 33.51], [-7.72, 3.88, 31.91], [-3.73, 7.35, 54.06], [-3.4, 5.62, 52.46], [-3.73, 7.35, 50.87], [-3.39, -2.45, 47.83], [-5.06, 6.19, 46.24], [-3.39, -2.45, 44.64], [-5.06, 6.19, 41.49], [-3.73, 7.34, 39.89], [-5.06, 6.19, 38.3], [-3.73, 7.33, 35.13], [-3.4, 5.61, 33.52], [-3.73, 7.34, 31.95], [-4.73, 4.47, 54.06], [-4.4, 2.74, 52.46], [-4.73, 4.47, 50.87], [-6.39, 5.03, 47.83], [-6.05, 3.31, 46.24], [-6.39, 5.04, 44.64], [-6.05, 3.31, 41.49], [-4.72, 4.46, 39.89], [-6.05, 3.31, 38.3], [-4.73, 4.45, 35.11], [-4.4, 2.73, 33.51], [-4.72, 4.46, 31.92], [-5.73, 1.59, 54.06], [-5.39, -0.14, 52.46], [-5.73, 1.59, 50.87], [-7.38, 2.16, 47.83], [-7.05, 0.43, 46.24], [-7.38, 2.16, 44.64], [-7.05, 0.43, 41.49], [-5.72, 1.58, 39.89], [-7.05, 0.43, 38.3], [-5.72, 1.58, 35.11], [-5.39, -0.15, 33.52], [-5.73, 1.57, 31.91], [-8.72, 1.01, 54.06], [-8.39, -0.71, 52.46], [-8.72, 1.01, 50.87], [-2.4, 8.49, 47.83], [-2.06, 6.76, 46.24], [-2.4, 8.49, 44.64], [-2.06, 6.76, 41.49], [-8.71, 1.0, 39.89], [-2.06, 6.76, 38.3], [-8.71, 1.0, 35.12], [-8.38, -0.73, 33.51], [-8.73, 1.01, 31.92], [-1.74, 5.05, 54.06], [-1.4, 3.32, 52.46], [-1.74, 5.05, 50.87], [-3.39, 5.61, 47.83], [-3.06, 3.88, 46.24], [-3.39, 5.61, 44.64], [-3.06, 3.88, 41.49], [-1.73, 5.04, 39.89], [-3.06, 3.88, 38.3], [-1.73, 5.03, 35.11], [-1.4, 3.3, 33.51], [-1.74, 5.04, 31.91], [-2.74, 2.17, 54.06], [-2.4, 0.44, 52.46], [-2.74, 2.17, 50.87], [-4.39, 2.73, 47.83], [-4.06, 1.0, 46.24], [-4.39, 2.73, 44.64], [-4.06, 1.0, 41.49], [-2.73, 2.16, 39.89], [-4.06, 1.0, 38.3], [-2.73, 2.16, 35.12], [-2.4, 0.42, 33.53], [-2.73, 2.14, 31.92], [-6.73, -1.29, 54.06], [-6.39, -3.02, 52.46], [-6.73, -1.29, 50.87], [-8.38, -0.72, 47.83], [-8.05, -2.45, 46.24], [-8.38, -0.72, 44.64], [-8.05, -2.45, 41.49], [-6.72, -1.3, 39.89], [-8.05, -2.45, 38.3], [-6.72, -1.31, 35.11], [-6.39, -3.03, 33.51], [-6.72, -1.3, 31.91], [-7.72, -4.17, 54.06], [-7.39, -5.9, 52.46], [-7.72, -4.17, 50.87], [-1.4, 3.31, 47.83], [-1.07, 1.58, 46.24], [-1.4, 3.31, 44.64], [-1.07, 1.58, 41.49], [-7.72, -4.18, 39.89], [-1.07, 1.58, 38.3], [-7.72, -4.18, 35.11], [-7.39, -5.91, 33.52], [-7.72, -4.19, 31.91], [-0.74, -0.14, 54.06], [-2.4, 8.5, 52.46], [-0.74, -0.14, 50.87], [-2.4, 0.43, 47.83], [-2.06, -1.3, 46.24], [-2.4, 0.43, 44.64], [-2.06, -1.3, 41.49], [-0.73, -0.15, 39.89], [-2.06, -1.3, 38.3], [-0.73, -0.14, 35.13], [-2.4, 8.49, 33.54], [-0.75, -0.16, 31.94], [-3.73, -0.71, 54.06], [-3.4, -2.44, 52.46], [-3.73, -0.71, 50.87], [-5.39, -0.15, 47.83], [-5.06, -1.88, 46.24], [-5.39, -0.15, 44.64], [-5.06, -1.88, 41.49], [-3.73, -0.72, 39.89], [-5.06, -1.88, 38.3], [-3.74, -0.72, 35.13], [-3.4, -2.46, 33.54], [-3.72, -0.74, 31.94], [-4.73, -3.59, 54.06], [-6.39, 5.05, 52.46], [-4.73, -3.59, 50.87], [-6.39, -3.03, 47.83], [-6.05, -4.76, 46.24], [-6.39, -3.03, 44.64], [-6.05, -4.76, 41.49], [-4.72, -3.6, 39.89], [-6.05, -4.75, 38.3], [-4.74, -3.61, 35.12], [-6.39, 5.03, 33.52], [-4.72, -3.6, 31.92]], "largest_force_eV_per_A": 0.024}, "notes_on_the_results": {"warnings": ["In the slab of MoS₂, the elements' potentials have shifted from the bulk's by amounts that differ by 0.26 eV, and their mean places its edges."]}, "run_times": ["structure search with the learned potential PET-MAD and D3 (228 atoms): 472 s on 16 vCPUs (AMD EPYC).", "r²SCAN+rVV10 potentials and edges of a bulk crystal in our DFT code, 2 runs (3 to 6 atoms): 5 to 9 s each on 16 vCPUs (AMD EPYC).", "HSE06 band edges of a bulk crystal in our DFT code, 2 runs (3 to 6 atoms): 9 to 17 s each on 16 vCPUs (AMD EPYC).", "r²SCAN+rVV10 relaxation of a slab in our DFT code, 3 runs (84 to 228 atoms): 43 to 709 s each on 16 vCPUs (AMD EPYC, Intel Xeon).", "r²SCAN+rVV10 single point of a slab in our DFT code, 3 runs (84 to 228 atoms): 30 to 297 s each on 16 vCPUs (AMD EPYC, Intel Xeon)."]}